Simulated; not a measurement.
{"series": "The size of a vacancy of In in crystals with a gap, at the charge -2", "what_changes": "the host", "about": "These values are gathered from the members' own records, and the series may have further members that aren't given here. A pair of members is compared in the methods that have both. The methods disagree on it if two put it in opposite orders, each by more than any stated margin, and it's otherwise too close to tell if one is within that margin. Signs are counted likewise. A percentage is null where the mean size is within the margin. Agreement between methods doesn't show that they're right.", "quantities": [{"quantity": "the relaxation volume with the Fermi level tied to the valence band's edge, in Å³", "methods_and_checks": ["Plane-wave PAW DFT, from supercells' stresses, with each method on its own lattice. Against measurements, and as a share of their mean size, HSE06 missed the volumes of 12 dopants in Si, Ge, GaAs and diamond by 20% on average, the pressure shifts of 16 levels in Si, Ge, GaAs and InP by 19%, and the traceless dipoles of 6 defects in Si and diamond by 26%, with every clear sign right. Most of those levels' shifts are largely the band's own. No other host was checked, and so no oxide or nitride."], "members": [{"member": "In0.5Ga0.5As ordered in (001) planes", "HSE06": -26.1, "DD-r²SCAN": -25.6, "r²SCAN": -26.5, "HSEsol": -28.1}, {"member": "crystalline InGaZnO4 with Ga and Zn ordered", "HSE06": 1.9, "DD-r²SCAN": 1.8, "HSEsol": 1.5}, {"member": "zinc-blende InP", "HSE06": -15.1, "DD-r²SCAN": -15.9, "r²SCAN": -17.7}], "agreement": {"margin": 0.7, "all methods": {"on_each_member's_sign": {"agree": 3, "disagree": 0}, "on_each_pair's_order": {"agree": 3, "disagree": 0}}, "DD-r²SCAN against HSE06": {"on_each_member's_sign": {"agree": 3, "disagree": 0}, "on_each_pair's_order": {"agree": 3, "disagree": 0}, "mean_difference": -0.133, "mean_absolute_difference_as_percent_of_the_mean_size": 3.2, "mean_absolute_difference_in_changes_between_members_as_percent_of_their_mean_size": 4.6}, "r²SCAN against HSE06": {"on_each_member's_sign": {"agree": 2, "disagree": 0}, "on_each_pair's_order": {"agree": 1, "disagree": 0}, "mean_difference": -1.5, "mean_absolute_difference_as_percent_of_the_mean_size": 7.3, "mean_absolute_difference_in_changes_between_members_as_percent_of_their_mean_size": 20.0}, "HSEsol against HSE06": {"on_each_member's_sign": {"agree": 2, "disagree": 0}, "on_each_pair's_order": {"agree": 1, "disagree": 0}, "mean_difference": -1.2, "mean_absolute_difference_as_percent_of_the_mean_size": 8.6, "mean_absolute_difference_in_changes_between_members_as_percent_of_their_mean_size": 5.7}}}]}